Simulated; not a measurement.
{"series": "Paramagnetic pairs with F on a site of O in quartz-type GeO₂, at the charge -1", "what_changes": "its partner (a small v is a vacancy)", "about": "These values are gathered from the members' own records, and the series may have further members that aren't given here. A pair of members is compared in the methods that have both. The methods disagree on it if two put it in opposite orders, each by more than any stated margin, and it's otherwise too close to tell if one is within that margin. Signs are counted likewise. A percentage is null where the mean size is within the margin. Agreement between methods doesn't show that they're right.", "quantities": [{"quantity": "the principal hyperfine coupling of ⁷³Ge, for the shell and along the axis where it's largest in HSE06, in MHz", "methods_and_checks": ["These are calculated by DFT in VASP, in HSE06, a dielectric-dependent PBE0, r²SCAN and PBEsol, all at HSE06's static structure, with no spin–orbit coupling. Even in the hybrids, a small isotropic part can be off by tens of per cent or more for that reason, as each record's tests on radicals show. Each cell has one k-point. For the same spin density a coupling goes as 1/S. Against measured couplings, HSE06's median error in size was 7% for nuclei other than transition-metal guests' own, which passed our check, and 39% for those, which missed it: d³ and d⁵ ions were too small, and the d⁷ and d⁸ ions of Co, Ni and Cu too large."], "members": [{"member": "Al_Ge, S = 1/2", "note": "never the lowest charge", "HSE06": -896.0, "DD-PBE0": -925.0, "r²SCAN": -857.0, "PBEsol": -753.0}, {"member": "F_O, S = 1/2", "note": "never the lowest charge", "HSE06": -695.0, "DD-PBE0": -719.0, "r²SCAN": -675.0, "PBEsol": -596.0}, {"member": "Y_Ge, S = 1/2", "note": "never the lowest charge", "HSE06": -677.0, "DD-PBE0": -693.0, "r²SCAN": -658.0, "PBEsol": -601.0}], "agreement": {"margin": 1.0, "all methods": {"on_each_member's_sign": {"agree": 3, "disagree": 0}, "on_each_pair's_order": {"agree": 2, "disagree": 1}}, "DD-PBE0 against HSE06": {"on_each_member's_sign": {"agree": 3, "disagree": 0}, "on_each_pair's_order": {"agree": 3, "disagree": 0}, "mean_difference": -23.0, "mean_absolute_difference_as_percent_of_the_mean_size": 3.0, "mean_absolute_difference_in_changes_between_members_as_percent_of_their_mean_size": 5.9}, "r²SCAN against HSE06": {"on_each_member's_sign": {"agree": 3, "disagree": 0}, "on_each_pair's_order": {"agree": 3, "disagree": 0}, "mean_difference": 26.0, "mean_absolute_difference_as_percent_of_the_mean_size": 3.4, "mean_absolute_difference_in_changes_between_members_as_percent_of_their_mean_size": 9.1}, "PBEsol against HSE06": {"on_each_member's_sign": {"agree": 3, "disagree": 0}, "on_each_pair's_order": {"agree": 2, "disagree": 1}, "mean_difference": 106.0, "mean_absolute_difference_as_percent_of_the_mean_size": 14.0, "mean_absolute_difference_in_changes_between_members_as_percent_of_their_mean_size": 30.6}}}, {"quantity": "the principal hyperfine coupling of ¹⁷O, for the shell and along the axis where it's largest in HSE06, in MHz", "methods_and_checks": ["These are calculated by DFT in VASP, in HSE06, a dielectric-dependent PBE0, r²SCAN and PBEsol, all at HSE06's static structure, with no spin–orbit coupling. Even in the hybrids, a small isotropic part can be off by tens of per cent or more for that reason, as each record's tests on radicals show. Each cell has one k-point. For the same spin density a coupling goes as 1/S. Against measured couplings, HSE06's median error in size was 7% for nuclei other than transition-metal guests' own, which passed our check, and 39% for those, which missed it: d³ and d⁵ ions were too small, and the d⁷ and d⁸ ions of Co, Ni and Cu too large."], "members": [{"member": "Al_Ge, S = 1/2", "note": "never the lowest charge", "HSE06": -145.0, "DD-PBE0": -148.0, "r²SCAN": -150.0, "PBEsol": -133.0}, {"member": "F_O, S = 1/2", "note": "never the lowest charge", "HSE06": -125.0, "DD-PBE0": -126.0, "r²SCAN": -126.0, "PBEsol": -124.0}, {"member": "Y_Ge, S = 1/2", "note": "never the lowest charge", "HSE06": -140.0, "DD-PBE0": -142.0, "r²SCAN": -148.0, "PBEsol": -132.0}], "agreement": {"margin": 1.0, "all methods": {"on_each_member's_sign": {"agree": 3, "disagree": 0}, "on_each_pair's_order": {"agree": 2, "disagree": 0, "too_close_to_tell": 1}}, "DD-PBE0 against HSE06": {"on_each_member's_sign": {"agree": 3, "disagree": 0}, "on_each_pair's_order": {"agree": 3, "disagree": 0}, "mean_difference": -2.0, "mean_absolute_difference_as_percent_of_the_mean_size": 1.5, "mean_absolute_difference_in_changes_between_members_as_percent_of_their_mean_size": 10.0}, "r²SCAN against HSE06": {"on_each_member's_sign": {"agree": 3, "disagree": 0}, "on_each_pair's_order": {"agree": 3, "disagree": 0}, "mean_difference": -4.67, "mean_absolute_difference_as_percent_of_the_mean_size": 3.4, "mean_absolute_difference_in_changes_between_members_as_percent_of_their_mean_size": 35.0}, "PBEsol against HSE06": {"on_each_member's_sign": {"agree": 3, "disagree": 0}, "on_each_pair's_order": {"agree": 2, "disagree": 0, "too_close_to_tell": 1}, "mean_difference": 7.0, "mean_absolute_difference_as_percent_of_the_mean_size": 5.1, "mean_absolute_difference_in_changes_between_members_as_percent_of_their_mean_size": 55.0}}}]}